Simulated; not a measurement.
{"title": "Diffusion of Sn through Mo₃Si, as an interstitial", "series": ["Guests in Mo₃Si, between the sites", "Sn in silicides, between the sites"], "method": "Plane-wave PAW DFT in our DFT code, in a neutral periodic cell of the ideal crystal, of fixed size, at 0 K, with no zero-point energy or spin–orbit coupling. The learned potential PET-MAD-S 1.6 proposed starting structures, and gives none of the values. r²SCAN relaxed them with quicker settings: a 2×2×2 k-mesh, a smearing of 0.2 eV, coarser grids, larger cores for a host's late metals, and plane waves that fade out around 390 eV. r²SCAN's energies are single points at those structures, on a 5×5×5 mesh (interpolated from a coarser one) with that cutoff at 450 eV and a search for lower electronic and magnetic states, and are extrapolated from a smearing of 0.1 eV to none. PBEsol, RPBE and optB86b-vdW gave single points on the coarse mesh, with spin only where r²SCAN has moments and with those structures stretched to each one's own lattice, and take r²SCAN's correction for the mesh.", "search": "The potential found 22 forms and tried 118 paths between them. r²SCAN then made 29 relaxations, screened the saddles that could matter by single points, and made 23 climbing-image elastic bands, from bent starts. No saddle's vibrations were calculated. The search lets the guest push out a host atom that stays near, but adds no other defect to the ideal crystal. This is diffusion through the perfect lattice, while in a real film grain boundaries are often much faster.", "definitions": "The migration barrier is the highest saddle of the lowest path found on which the guest can travel without end, over the defect's lowest form. The highest saddle over the guest's own element is the solution energy plus the barrier. The guest comes from white (β) Sn. A relaxation volume is by how much the defect would swell a free crystal, and directions are on the conventional cell's three axes.", "known_errors": "Interstitials' barriers in compounds haven't been checked against measurements. In tests, a final mesh 1.6 times as dense moved 9 barriers by 0.01 eV on average (0.4% of their size, and 0.03 eV at most), and 21 vacancies' formation energies by 0.03 eV on average (1.4% of their size, and 0.13 eV at most). Cells of twice the size moved 14 barriers by 0.09 eV on average (3.0% of their size, and 0.39 eV at most), and 12 vacancies' formation energies by 0.07 eV on average (2.3% of their size, and 0.29 eV at most). VASP in our DFT code's place moved 7 barriers by 0.01 eV on average (0.3% of their size, and 0.02 eV at most), and 4 vacancies' formation energies by 0.01 eV on average (0.3% of their size, and 0.02 eV at most). The search can miss a lower path or form. Of 53 routes that a test searched again, twice as hard and with other potentials, 4 ended with a saddle or a resting form over 0.1 eV lower, and 2 with one that much higher, by up to 23% of the barrier. ", "host": {"name": "Mo₃Si", "structure": "Cr₃Si type (A15)", "space_group": "Pm-3n (223)", "r²SCAN lattice constants, Å": [4.884, 4.884, 4.884], "r²SCAN bulk modulus, GPa": 264, "supercell": "128 sites, at least 13.81 Å from their images", "formation energy, eV per atom": {"r²SCAN": -0.33, "PBEsol": -0.37, "RPBE": -0.31, "optB86b-vdW": -0.31}, "r²SCAN mean Bader charges, e": {"Mo": 0.21, "Si": -0.62}, "r²SCAN chemical potentials, in eV from the pure elements'": {"Mo-rich": {"Mo": 0.0, "Si": -1.32}, "Si-rich": {"Mo": -0.44, "Si": 0.0}}}, "values": {"migration barrier, eV": {"r²SCAN": 3.32, "PBEsol": 3.24, "RPBE": 3.15, "optB86b-vdW": 3.17}, "solution energy, eV": {"r²SCAN": 7.6, "PBEsol": 7.48, "RPBE": 7.13, "optB86b-vdW": 7.25}, "highest saddle over the guest's own element, eV": {"r²SCAN": 10.92, "PBEsol": 10.72, "RPBE": 10.28, "optB86b-vdW": 10.42}, "directions": "That barrier is for travel in all three dimensions.", "with the guest never resting on a host atom's site": {"lowest such form over the lowest of all, eV": {"r²SCAN": 2.07, "PBEsol": 1.98, "RPBE": 1.91, "optB86b-vdW": 1.95}, "migration barrier from that form, eV": {"r²SCAN": 1.25, "PBEsol": 1.27, "RPBE": 1.24, "optB86b-vdW": 1.24}}, "agreement": "r²SCAN, PBEsol, RPBE and optB86b-vdW put the migration barrier from 3.15 to 3.32 eV, a spread of 5% of r²SCAN's value."}, "rates": {"about": "Each is log₁₀ of a rate in s⁻¹, as ν exp(−E/kT) with that functional's energy. ν is 3.3 THz, the frequency in a sine-shaped well of the limiting hop's r²SCAN height, length and mass. That leaves out the entropy and the number of equivalent hops, which can add two or more decades, and an error of 0.1 eV is 0.75 decades at 400 °C.", "one interstitial's passages over the highest saddle": {"100 °C": {"r²SCAN": -32.3, "PBEsol": -31.3, "RPBE": -30.0, "optB86b-vdW": -30.3}, "400 °C": {"r²SCAN": -12.3, "PBEsol": -11.8, "RPBE": -11.0, "optB86b-vdW": -11.2}, "800 °C": {"r²SCAN": -3.1, "PBEsol": -2.7, "RPBE": -2.3, "optB86b-vdW": -2.4}}}, "the lowest form, in r²SCAN": {"form": "The guest is on a site of Si, 0.05 Å from its centre. Empty or shared site: Mo (4.4 Å from the guest). An atom of Si (4.1 Å from the guest) lies off the sites, 2.29 Å from an atom of Mo. An atom of Mo (5.0 Å from the guest) lies off the sites, 2.29 Å from an atom of Si.", "guest's nearest atoms' distances, Å": {"Mo": [2.78, 2.78, 2.8, 2.8, 2.8, 2.81, 2.81, 2.82, 2.82, 2.83, 2.83, 2.84]}, "guest's Bader charge, e": -0.31, "guest's Bader volume, Å³": 17.1, "guest's moment, μB": 0.0, "relaxation volume, Å³": 28.5, "atoms around the guest (x y z from it, Å)": "Mo -2.49 1.24 0.00; Mo 0.13 -2.45 1.32; Mo -1.21 0.09 -2.52; Mo 1.26 0.03 -2.50; Mo -1.20 0.04 2.53; Mo 2.54 -1.19 0.01; Mo -0.09 -2.53 -1.22; Mo 0.02 2.54 -1.23; Mo 0.02 2.53 1.24; Mo 1.27 0.04 2.52; Mo 2.52 1.28 0.01; Mo -2.54 -1.27 0.06"}, "the highest saddle, in r²SCAN": {"on a hop in which": "an atom of Mo moves 2.3 Å", "that atom's nearest atoms' distances, Å": {"Si": [2.21], "Mo": [2.33, 2.33, 2.82, 2.82, 2.82], "Sn": [2.43]}, "guest's nearest atoms' distances, Å": {"Si": [2.39, 2.94, 2.94], "Mo": [2.43, 2.59, 2.59, 2.59, 2.67, 2.78, 2.78]}, "guest's Bader charge, e": -0.36, "guest's Bader volume, Å³": 16.1, "guest's moment, μB": 0.0, "relaxation volume, Å³": 32.4, "atoms around the guest (x y z from it, Å)": "Si 1.94 0.00 -1.40; Mo -2.43 0.00 0.11; Mo 1.73 -1.28 1.44; Mo 1.73 1.28 1.44; Mo -0.99 0.00 -2.40; Mo -0.94 0.00 2.50; Mo 0.38 -2.50 -1.16; Mo 0.38 2.50 -1.16; Si -0.91 2.46 1.34; Si -0.91 -2.46 1.34; Mo -2.10 -2.49 -1.18; Mo -2.10 2.49 -1.18"}, "path": {"about": "Energies here are r²SCAN's with the quicker settings, over form A, which is the lowest with the final ones. These hops can be repeated without end, and each round advances the guest by 2.44 Å along [0 1 0] on average.", "forms": {"A": {"energy, eV": 0.0, "form": "The guest is on a site of Si, 0.05 Å from its centre. Empty or shared site: Mo (4.4 Å from the guest). An atom of Si (4.1 Å from the guest) lies off the sites, 2.29 Å from an atom of Mo. An atom of Mo (5.0 Å from the guest) lies off the sites, 2.29 Å from an atom of Si."}, "B": {"energy, eV": 2.13, "form": "The guest lies off the sites, 0.74 Å from the nearest. Empty or shared site: Mo (0.7 Å from the guest). An atom of Mo (2.5 Å from the guest) lies off the sites, 2.29 Å from an atom of Mo."}, "C": {"energy, eV": 3.1, "form": "The guest lies off the sites, 1.72 Å from the nearest. Empty or shared sites: Mo (1.7 Å from the guest), Mo (1.7 Å from the guest), Mo (1.7 Å from the guest). An atom of Mo lies off the sites, 2.44 Å from the guest. An atom of Mo lies off the sites, 2.44 Å from the guest. An atom of Mo lies off the sites, 2.44 Å from the guest."}}, "hops": [{"from": "B", "to": "C", "in which": "an atom of Mo moves 1.01 Å and the guest moves 0.98 Å", "top, eV": 3.13}, {"from": "C", "to": "B", "in which": "an atom of Mo moves 1.01 Å and the guest moves 0.98 Å", "top, eV": 3.13}, {"from": "B", "to": "B", "in which": "an atom of Mo moves 2.3 Å", "top, eV": 3.3}]}, "run_times": ["r²SCAN relaxation of the perfect supercell, in our DFT code (128 atoms): 153 s on 16 vCPUs (Intel Xeon).", "r²SCAN single points at the full cutoff, on the fine mesh with a search for lower electronic states, and on the coarse mesh, in our DFT code, 7 runs (128 to 129 atoms): 40 to 50 s each on one H100.", "single points in PBEsol, RPBE, optB86b-vdW, in our DFT code, 2 runs (128 to 129 atoms): 12 to 42 s each on one H100.", "relaxations of a reference crystal or molecule in each functional, in our DFT code, 8 runs (1 to 8 atoms): 5 to 54 s each on 8 vCPUs (AMD EPYC).", "a search for forms and paths with the learned potential PET-MAD-S 1.6, which only proposes structures, 2 runs (129 atoms): 3,745 to 4,817 s each on 8 vCPUs (AMD EPYC).", "a stretch of the search for the lowest path, which is many r²SCAN relaxations and elastic bands, in our DFT code (129 atoms): 1,014 s on one H100."]}